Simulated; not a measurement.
{"formula": "SrCrAtO6", "space_group": "P312", "property": "band gap", "method": {"name": "HSE06, without phonons or spin–orbit coupling, but for the values that name the coupling", "program": "dft", "known_error": "In our tests on 44 magnetic insulators of 3d metals, HSE06 missed the measured gap, mostly an edge of absorption, by 0.7 eV on average, and was usually too wide."}, "notes": ["Whether the gap is direct is judged in the zone of the magnetic cell, which is twice as large as the crystal's primitive cell and folds its bands.", "HSE06 can hold up moments and open a false gap in a compound that is really a metal, as many with one d electron or a mixed valence are.", "That is with the moments along c, and is only an estimate, since a magnet's band edges may be other states in the two methods.", "The remaining notes are on the crystal's structure and ground state.", "Nearly all the compounds of At from which the hull is built are copies of like elements' compounds, so a missing competing phase is likelier than usual.", "Spin–orbit coupling, left out unless a result names it, is strong in At. In our r²SCAN tests it raised four astatides' formation energies by 0.2 eV per At atom, lowered KAtF₄'s by as much, and narrowed the astatides' gaps by up to 0.9 eV.", "r²SCAN can choose the wrong magnetic order, or give one to a crystal that really has none."], "caution": "The crystal's structure or ground state is in some doubt; see the notes after the results.", "values": {"band_gap_eV": 1.29, "gap_type": "indirect", "least_direct_gap_eV": 1.35, "band_gap_with_spin_orbit_eV": 1.3}, "structure": {"cell": {"a": 5.276, "c": 5.386}, "sites": [["Sr", "1a", 0, 0, 0], ["Cr", "1d", "1/3", "2/3", 0.5], ["At", "1f", "2/3", "1/3", 0.5], ["O", "6l", 0.3631, -0.0204, 0.7038]], "relaxed_in": "r²SCAN", "starting_structure": "a guess, made by putting other elements into another crystal's structure, with its cell estimated from like compounds, by learned potentials and a fit to DFT's volumes"}, "ground_state": {"method": "r²SCAN", "program": "dft", "energy_above_hull_meV_per_atom": 194, "band_gap_eV": 0.38, "band_gap_with_spin_orbit_eV": 0.39, "magnetic_order": "antiferromagnetic", "kind_of_order_is_decided_in_this_method": false}, "notes_on_the_results": {"notes": ["The gap with spin–orbit coupling is HSE06's, plus the 0.01 eV that the coupling adds to the gap in r²SCAN on this structure.", "The coupling changes the ground state's gap by at most a third, and on average narrows its direct gaps by under a third of the least one, so the bands are taken not to be inverted by it.", "The remaining notes are on the crystal's structure and ground state.", "The magnetic order is undecided, since the states that were compared may fill their orbitals differently.", "In its magnetic order, a distortion strains the crystal by up to 0.3% and shifts atoms by up to 0.02 Å, which is averaged out in the structure that is given."]}, "run_times": {"this_property": ["HSE06 single point with band energies (18 atoms, 32 k-points, bands at 4 k-points, spin-polarised): 69 s on 16 vCPUs (AMD EPYC)."]}}